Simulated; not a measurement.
{"reaction": "Ru(cymene) + Si2H6 → Ru(cymene)(SiH3)2", "what": "Oxidative addition in the gas: the metal inserts into the Si–SiH3 bond of Si2H6.", "abbreviations": {"cymene": "p-cymene, C10H14"}, "about": "One reaction of two uncharged molecules in the gas. The first is a precursor for atomic layer or chemical vapour deposition, a fragment of one or the product of its earlier exchanges, and the other a co-reactant, etchant, by-product or radical that it may meet. Such reactions run where doses overlap, and are only analogues of those on a surface. The reaction was listed by rule, so the same pair may react faster in another way, and its molecules may never have been made. Each is taken as a monomer, though some, such as BH3 and many of Al's, dimerise. Formulas show which atoms are joined, and no multiple bonds.", "method": {"program": "PySCF 2.15.1, in Gaussian basis sets with density fitting. Elements beyond Kr have scalar-relativistic core potentials, and lighter ones no relativity.", "search": "The learned potential OrbMol-v2 searched each molecule's shapes, conformers and spins. It sought the path from random guesses with the bonds half made, and by drawing the free molecules together, and followed each saddle down on both sides. Isomers of one complex are taken to interconvert freely.", "structures": "The lowest few forms of each molecule and the lowest path's saddles were relaxed in ωB97X-D3(BJ), in def2-TZVP with def2-SVP on C and H. So were that path's intermediates, and the reactants' complex and the deepest one where the potential binds them by over 34 kJ/mol, in one whole spin. That functional also gave the harmonic vibrations (by finite differences), the dipoles, the Mayer bond orders and the Hirshfeld charges, whose free atoms are spherical, spin-restricted Hartree–Fock ones. A structure that is marked as repeated is ωB97X-V's instead, as are its vibrations.", "energies": "Single points on those structures in def2-TZVPD, with no counterpoise correction. ωB97M-V is the main method, and each molecule has the spin that is lowest in it. Open shells are unrestricted, and so is a singlet saddle, pair's complex or molecule with a partly filled d shell, where ωB97X-D3(BJ) finds that lower. Those states were tested for stability only in that functional, from which the others start. The d⁰ molecules of Cr, Ru and Os were tested too, unless a doubt says otherwise, but are taken as open shells only where all four functionals prefer that by 8 kJ/mol or more, since exact exchange favours it. Other singlet molecules are restricted and untested. r²SCAN has no exact exchange, and usually puts barriers too low. Spin–orbit coupling is left out, but for the levels of free O, OH and halogen atoms, which are from separate first-order PBE0 runs in our DFT code.", "thermal_terms": "Ideal gases at 1 bar, of rigid rotors with unscaled harmonic vibrations, each in one conformer. The entropy of modes under about 100 cm⁻¹ is damped by Grimme's formula. All the methods share these terms.", "rates": "Transition-state theory from the free reactants over each saddle, with Eckart's tunnelling. That is in series with their meeting, as hard spheres 5 Å across, and with the products' parting, by detailed balance with such a meeting (or for a single product, with its falling apart at kT/h). They're forward rates, in the limit of high pressure, with any complex in a steady state. An error of 10 kJ/mol changes one eightfold at 300 °C. The shared entropies' error can be tenfold too, and isn't in the spread."}, "known_errors": ["Against measurements on small molecules, ωB97M-V missed three of our five marks. Its reaction enthalpies are off by 7 kJ/mol on average (8%) in 27 cases with no transition metal, which passed, and by 20 (24%) in 14 with one, which missed. Its 16 rates of abstraction are off threefold on average, which passed. Its 12 other rates are off twentyfold, and their changes between like cases by 106%, which missed. The worst are its only two of transition metals: Ti(NMe2)4 with NH3 is ten million times too slow, for no known reason, and Fe(CO)4 with H2, which changes spin, 20,000 times too fast. Its 20 activation energies are off by 7 kJ/mol (42%), which missed. In that order CCSD(T), which lacks that Ti case, is off by 6%, 16%, elevenfold, eightfold and 21%. Four more cases have no calculated rate. Nearly all the rates are of silanes and germanes, and none is of Mo, W, Ru, Rh or Ir, nor of an exchange between centres, a silylation, an addition to an oxo or a transfer of O.", "In 47 random cases with a rate, most of them small, a separate search from other random starts gave one over ten times higher in 1 (2%), by 300,000 times, and over ten times lower in 2.", "DFT refines only the potential's lowest saddle for a stage, unless that fails. "], "caution": "Some of these results are doubtful; see the notes after them.", "molecules": {"Ru(cymene)": {"repeated": "So it was repeated in ωB97X-V, which gave any structure and vibrations here. ", "spin": "triplet", "other_spins_over_it_kJ_mol": {"singlet, as one determinant that mixes spins (⟨S²⟩ is 1.01 in ωB97M-V), so the pure spin's gap can be twice this": {"ωB97M-V": 33.0, "PW6B95-D3(BJ)": 28.9, "PBE0-D3(BJ)": 31.7, "r²SCAN-D4": 36.2}}, "charges_e": ["Ru +0.19"], "dipole_D": 0.45, "symmetry_number": 1}, "Si2H6": {"spin": "singlet", "reacting_bonds": ["Si–Si 2.33 Å, order 0.95"], "charges_e": ["Si +0.20"], "dipole_D": 0.0, "symmetry_number": 6}, "Ru(cymene)(SiH3)2": {"spin": "triplet", "reacting_bonds": ["Ru–Si 2.38 Å, order 0.85", "Ru–Si 2.36 Å, order 0.86"], "charges_e": ["Ru +0.16"], "dipole_D": 6.73, "symmetry_number": 1}}, "the_parted_bond_in_the_product": "Si–Si 2.83 Å, order 0.30", "of_which_zero_point_kJ_mol": 8.7, "reaction_entropy_at_298_K_J_mol_K": -164.3, "paths": [{"whole_spin": "triplet", "tries": 100, "path": "The lowest found. A lower one may exist.", "stages": [{"repeated": "So it was repeated in ωB97X-V, which gave any structure and vibrations here.", "no_saddle_in_DFT": "On the potential the free reactants can fall together into the product with no barrier. ωB97X-V single points at 26 places on that approach, from -12 to -166 kJ/mol over those molecules in their lowest spins (with the zero of the first run), rise by 16 kJ/mol, so there may be a barrier of up to about that, but a search from their top found no saddle of this reaction."}]}], "rates": {"no_saddle": "The methods enter only by the reaction's free energy, so their agreement says nothing of the rate's error.", "°C": [100, 200, 300, 400], "log10_rate_constant_cm3_per_molecule_and_s": {"hard spheres": [-9.5, -9.5, -9.4, -9.4]}, "ωB97M-V_log10_chance_per_collision": [0.0, 0.0, 0.0, 0.0], "ωB97M-V_limited_at_300_°C_by": "the reactants' meeting, so this is only a ceiling, and the need to line up can make the real rate far lower"}, "doubts": ["A single product has to lose its energy in collisions, so at a reactor's low pressure the rate can be far lower, or the product may fall apart in another way.", "Some of these results are doubtful; see the notes after them."], "notes_on_the_results": {"caution": ["No singlet minimum was found for Ru(cymene)(SiH3)2. In ωB97X-D3(BJ) every such start rearranged, the best to a form at least 122 kJ/mol lower, in which one Si–H bond has parted. So the values below are for a high-lying triplet, and not for what the pair would really form."], "doubts": ["In ωB97X-D3(BJ) Ru(cymene)(SiH3)2 has a singlet form at least 122 kJ/mol lower, in which one Si–H bond has parted, so it may not last.", "A stage of the triplet path has no saddle in DFT, and its rate takes that stage to be no bottleneck."]}, "run_times": ["search over shapes, conformers and spins, with the learned potential OrbMol-v2, 2 runs (25 to 33 atoms): 196 to 239 s each on 16 vCPUs (AMD EPYC).", "ωB97X-D3(BJ) relaxations and vibrations, and single points in four functionals, in PySCF, 2 runs (25 to 33 atoms): 4,987 to 14,601 s each on 16 vCPUs (AMD EPYC).", "search over shapes, conformers and spins, with the learned potential OrbMol-v2 (8 atoms): 16 s on 4 vCPUs (Intel Xeon).", "ωB97X-D3(BJ) relaxations and vibrations, and single points in four functionals, in PySCF (8 atoms): 60 s on 4 vCPUs (AMD EPYC).", "search for a reaction's path, with the learned potential OrbMol-v2 (33 atoms): 1,021 s on 16 vCPUs (AMD EPYC).", "ωB97X-D3(BJ) single points along a path, and a saddle search from its top, in PySCF (33 atoms): 23,777 s on 16 vCPUs (AMD EPYC).", "ωB97X-V single points along a path, and a saddle search from its top, in PySCF (33 atoms): 13,288 s on 32 vCPUs (AMD EPYC).", "ωB97X-D3(BJ) relaxation of a complex, its vibrations, and single points in four functionals, in PySCF (33 atoms): 10,253 s on 16 vCPUs (AMD EPYC).", "ωB97X-V relaxation of a complex, its vibrations, and single points in four functionals, in PySCF (33 atoms): 8,175 s on 32 vCPUs (AMD EPYC).", "ωB97X-V relaxations and vibrations, and single points in four functionals, in PySCF (25 atoms): 3,333 s on 32 vCPUs (Intel Xeon)."]}